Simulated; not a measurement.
{"formula": "Ca8Rh4B", "space_group": "Fd-3m", "property": "Bader charges", "method": {"name": "r²SCAN, with Bader's analysis of the density", "program": "our DFT code", "known_error": "In our tests on over 100 crystals, our DFT code's and VASP's mean charges of an element differed by 0.01 e in the median, and by about 0.3 e at most, in perchlorates, where our DFT code's match a calculation with all the electrons."}, "notes": ["Sites are numbered by element in the order of the structure's list, and are given only where an element's atoms differ by 0.05 e or more.", "A Bader charge is not an oxidation state: in a salt it's usually smaller, and in an alloy it also counts how the atoms share the space.", "Our own script averages the atoms' charges, and gives any maximum of the density on a bond between two like atoms of a non-metal or metalloid to those atoms."], "caution": "Some of these results are doubtful; see the notes after them.", "values": {"mean_charges_e": null}, "structure": {"origin_choice": 2, "cell": {"a": 13.633}, "sites": [["Ca", "16c", 0, 0, 0], ["Ca", "48f", 0.424, 0.125, 0.125], ["Rh", "32e", 0.2123, 0.2123, 0.2123], ["B", "8a", 0.125, 0.125, 0.125]], "relaxed_in": "r²SCAN", "starting_structure": "a guess, made by putting other elements into another crystal's structure, and relaxing or resizing it with learned potentials"}, "ground_state": {"method": "r²SCAN", "program": "our DFT code", "energy_above_hull_meV_per_atom": 46, "magnetic_order": "ferromagnetic", "kind_of_order_is_decided_in_this_method": false}, "notes_on_the_results": {"notes": ["A run for this analysis departs from the ground state's: a moment differs by 0.31 μB. So one of the two isn't converged, or they are in different states. For that reason its figures, which follow, don't count as the crystal's values.", "Bader charges, in e, as each element's mean: Ca +1.18, Rh −2.34 and B +0.06.", "The density has maxima away from the nuclei, whose 0.13 electrons per formula unit belong to no atom.", "Where an element's atoms differ, their charges by site are: Ca1 +1.24 and Ca2 +1.16.", "The atoms' regions have mean volumes, in Å³, of: Ca 17.1, Rh 42.2 and B 8.3.", "The remaining notes are on the crystal's structure and ground state.", "The magnetic order is undecided, since a rougher run with opposed spins, which are slight within the atomic spheres, ended near or below parallel spins and wasn't followed up. DFT often gives a metal weak moments that the real one lacks, so this one's may not be real."]}, "run_times": {"this_property": ["Our DFT code, r²SCAN single point with Bader charges (26 atoms, 5×5×5 k-mesh, spin-polarised): 3.2 min on 16 vCPUs (Intel Xeon)."]}}